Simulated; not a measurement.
{"subject": "Diffusion of Zn along the Σ9 (114)[1-10] symmetric tilt boundary of Mo (bcc)", "series": ["Solutes and the host's own atoms diffusing along the Σ9 (114)[1-10] symmetric tilt boundary of Mo (bcc), in which the moving element changes", "Diffusion of Zn along grain boundaries of Mo (bcc), in which the boundary changes", "Diffusion of Zn along the Σ9 (114)[1-10] symmetric tilt boundary of metals, in which the host changes"], "method": "Plane-wave PAW r²SCAN, at a cutoff of 450 eV, with no spin–orbit coupling, zero-point energy, tunnelling or entropy. The periodic cell has 144 sites and one defect, 8.9 Å from its images. Its size is fixed, as are the atoms at its second boundary, 13.6 Å away. The perfect crystal's cell has 128 sites, and meshes that are about as dense. A learned potential proposed the defect's forms and the hops between them, some of several atoms at once, within about 4.5 Å of the boundary. An optimiser of ours then relaxed on r²SCAN's forces the forms that might be lowest, and the forms and saddles of the lowest routes, aiming at 0.03 eV/Å, on 5 k-points and with a Gaussian smearing of 0.25 eV. Those runs had no spin. It passed by those of the host's hops that the potential, corrected by the case's DFT results, put about 0.3 eV or more under their route's top. Hops in which atoms pass from site to site in a ring round the cell were left out. Each relaxed hop was traced from end to end, in steps that move no atom by more than about 1 Å, so a short one may have no points but its ends and its top. No frequencies were calculated. Each energy is a single point on 24 k-points, with a search for lower electronic states, extrapolated from a smearing of 0.15 eV. There the program solves a few k-points and interpolates to the rest, and the search's trials take a coarser mesh. The other methods are such single points on r²SCAN's deciding structures, on 24 k-points, scaled to their own volume of Mo: PBEsol (300 eV, lengths × 0.9932) and RPBE (300 eV, lengths × 1.008). Lengths, charges and moments are r²SCAN's. A route is a chain of hops that carries Zn on without end, at least partly along the named direction, and its migration barrier is its highest point over that defect's lowest form. A guest and its vacancy or extra atom travel together, within about half the cell's width, so routes on which they part are left out. Each activation energy counts from the lowest state in its own cell, so where the boundary binds the mover it can have a higher one than the crystal and still carry more. An activation energy adds the cost of forming that defect from the lowest state of Zn in the same cell, with the host's atoms taken from or given to the perfect crystal.", "known_errors": "In random cases without a gap, a second search, twice as hard and on another potential, changed the easiest direction's value by 0.03 eV on average (2% of the mean value), and by over 0.1 eV in 4 of 32, and the other direction's by 0.02 eV on average (1% of the mean value), and by over 0.1 eV in 3 of 32. In tests, mostly of metals' grain boundaries, a new search in a cell of about twice the area changed the easiest direction's value by 0.15 eV on average (8% of the mean value), and by over 0.1 eV in 7 of 12, and the other direction's by 0.13 eV on average (6% of the mean value), and by over 0.1 eV in 3 of 11. One ordered boundary or interface at 0 K isn't a real one, which is more disordered and has many routes.", "lab_check": "This sort missed its lab check, of activation energies in metals. Differences between guests in one metal were off by 0.41 eV, or 148% of their measured size. Differences between metals' self-diffusion were off by 0.50 eV, or 54% of their measured size. Most guests' measurements are of the triple product, which includes segregation, and were compared with the route's top over the guest in the perfect crystal. The median of three of our higher-energy boundaries stood for a polycrystal. Each was taken in its easiest direction, though a real polycrystal needs the harder ones too.", "clean_boundary": {"method": "r²SCAN", "crystal": "bcc", "sigma": 9, "disorientation_deg": 38.94, "energy_J_m2": 2.092, "excess_volume_A": 0.28, "work_of_separation_J_m2": 4.62, "roomiest_hole_radius_A": 2.16, "roomiest_hole_radius_in_the_bulk_A": 1.76, "repeat_in_coincidence_cells": 1, "found_by": "A search of 4,079 trials on interatomic potentials, ranked by the learned PET-MAD, varied the grains' slide, the boundary's number of atoms and its repeat, at the crystal's composition. r²SCAN relaxed the lowest candidates, and this is the lowest of those that ended soundly, or the simplest that ties with it."}, "in_the_perfect_crystal": [{"defect": "Zn on a site", "searched": {"PET-MAD": {"starts": 5, "forms": 1}, "r²SCAN": {"forms": 1}}, "forms": [{"form": "A", "Zn": {"neighbours_A": {"Mo": [2.76, 2.76, 2.76, 2.76, 2.76, 2.76, 2.76, 2.76, 3.11, 3.11, 3.11, 3.11, 3.11, 3.11]}, "next_atom_beyond_those_A": 4.46, "Voronoi_volume_A3": 15.9, "from_the_nearest_Mo_site_A": 0.0, "Bader_charge_e": -0.15}, "over_the_lowest_form_eV": {"r²SCAN": 0.0}}], "lowest_form_over_the_lowest_state_of_Zn_here_eV": {"r²SCAN": 0.0, "PBEsol": 0.0, "RPBE": 0.0}}, {"defect": "Zn in place of Mo, with one Mo vacancy", "searched": {"PET-MAD": {"starts": 25, "forms": 5, "paths": 11}, "r²SCAN": {"forms": 3, "paths": 3}}, "forms": [{"form": "A", "Zn": {"neighbours_A": {"Mo": [2.72, 2.72, 2.72, 2.78, 2.79, 2.79, 2.9, 3.01, 3.01, 3.01, 3.2, 3.21, 3.21]}, "next_atom_beyond_those_A": 4.3, "Voronoi_volume_A3": 17.6, "from_the_nearest_Mo_site_A": 0.16, "Bader_charge_e": -0.15}, "emptiest_Mo_site_before_it_was_emptied": {"neighbours_A": {"Mo": [2.73, 2.73, 2.73, 2.73, 2.73, 2.73, 2.73, 2.73, 3.15, 3.15, 3.15, 3.15, 3.15, 3.15]}, "next_atom_beyond_those_A": 4.46, "Voronoi_volume_A3": 15.6}, "nearest_atom_to_that_site_now_A": 2.57, "Zn_to_that_A": 2.57, "over_the_lowest_form_eV": {"r²SCAN": 0.0}}, {"form": "B", "Zn": {"neighbours_A": {"Mo": [2.75, 2.75, 2.75, 2.75, 2.76, 2.76, 2.76, 2.76, 3.1, 3.1, 3.1, 3.1, 3.12]}, "next_atom_beyond_those_A": 4.43, "Voronoi_volume_A3": 16.2, "from_the_nearest_Mo_site_A": 0.01, "Bader_charge_e": -0.24}, "emptiest_Mo_site_before_it_was_emptied": {"neighbours_A": {"Mo": [2.73, 2.73, 2.73, 2.73, 2.73, 2.73, 2.73, 2.73, 3.15, 3.15, 3.15, 3.15, 3.15, 3.15]}, "next_atom_beyond_those_A": 4.46, "Voronoi_volume_A3": 15.6}, "nearest_atom_to_that_site_now_A": 2.71, "Zn_to_that_A": 3.14, "over_the_lowest_form_eV": {"r²SCAN": 0.38}}], "lowest_form_over_the_lowest_state_of_Zn_here_eV": {"r²SCAN": 2.88, "PBEsol": 2.82, "RPBE": 2.58}, "main_hops": [{"hop": 1, "between_forms": ["A", "A"], "atoms_that_move_A": [["Zn", 2.4]], "Zn_at_the_top": {"neighbours_A": {"Mo": [2.65, 2.65, 2.65, 2.65, 2.65, 2.65]}, "next_atom_beyond_those_A": 3.39, "Voronoi_volume_A3": 19.3, "Bader_charge_e": -0.09}, "top_over_its_two_ends_eV": {"r²SCAN": [0.5, 0.5]}, "top_over_the_lowest_form_eV": {"r²SCAN": 0.5}}, {"hop": 2, "between_forms": ["A", "B"], "atoms_that_move_A": [["Mo", 2.68]], "Mo_at_the_top": {"neighbours_A": {"Mo": [2.63, 2.63, 2.67, 2.69, 2.7], "Zn": [2.68]}, "next_atom_beyond_those_A": 3.25, "Voronoi_volume_A3": 19.2, "Bader_charge_e": 0.14}, "top_over_its_two_ends_eV": {"r²SCAN": [1.48, 1.1]}, "top_over_the_lowest_form_eV": {"r²SCAN": 1.48}}], "lowest_route_in_any_direction": {"hops_in_a_repeat": 5, "repeat_A": 2.74, "highest_hop": 2, "migration_barrier_eV": {"r²SCAN": 1.48, "PBEsol": 1.36, "RPBE": 1.33}}}, {"defect": "Zn as an interstitial, or on a site beside an interstitial Mo atom", "not_calculated": "The learned potential put this defect's forms, and any routes that it found, over 1 eV above another's."}], "at_the_boundary": [{"defect": "Zn on a site", "searched": {"PET-MAD": {"starts": 28, "forms": 14}, "r²SCAN": {"forms": 3}}, "forms": [{"form": "A", "Zn": {"height_A": 0.09, "neighbours_A": {"Mo": [2.57, 2.6, 2.65, 2.65, 2.66, 2.66, 2.67, 2.85, 2.86, 2.99, 2.99]}, "next_atom_beyond_those_A": 4.22, "Voronoi_volume_A3": 14.7, "from_the_nearest_Mo_site_A": 0.06, "Bader_charge_e": -0.48}, "over_the_lowest_form_eV": {"r²SCAN": 0.0}}, {"form": "B", "Zn": {"height_A": 0.12, "neighbours_A": {"Mo": [2.59, 2.59, 2.65, 2.65, 2.66, 2.66, 2.67, 2.84, 2.87, 2.98, 2.98]}, "next_atom_beyond_those_A": 4.22, "Voronoi_volume_A3": 14.7, "from_the_nearest_Mo_site_A": 0.08, "Bader_charge_e": -0.48}, "over_the_lowest_form_eV": {"r²SCAN": 0.01}}], "lowest_form_over_the_lowest_state_of_Zn_here_eV": {"r²SCAN": 0.0, "PBEsol": 0.0, "RPBE": 0.0}}, {"defect": "Zn in place of Mo, with one Mo vacancy", "searched": {"PET-MAD": {"starts": 284, "forms": 272, "paths": 328}, "r²SCAN": {"forms": 18, "paths": 12, "further_tops_looked_at": 9}}, "forms": [{"form": "A", "Zn": {"height_A": 0.1, "neighbours_A": {"Mo": [2.55, 2.6, 2.63, 2.63, 2.66, 2.66, 2.66, 2.8, 2.83, 2.99, 3.0]}, "next_atom_beyond_those_A": 4.12, "Voronoi_volume_A3": 14.4, "from_the_nearest_Mo_site_A": 0.14, "Bader_charge_e": -0.46}, "emptiest_Mo_site_before_it_was_emptied": {"height_A": 0.08, "neighbours_A": {"Mo": [2.55, 2.6, 2.64, 2.67, 2.67, 2.67, 2.67, 2.96, 2.97, 3.07, 3.07]}, "next_atom_beyond_those_A": 4.21, "Voronoi_volume_A3": 15.1}, "nearest_atom_to_that_site_now_A": 2.16, "Zn_to_that_A": 5.11, "over_the_lowest_form_eV": {"r²SCAN": 0.0}}, {"form": "B", "Zn": {"height_A": 0.1, "neighbours_A": {"Mo": [2.59, 2.61, 2.63, 2.63, 2.65, 2.65, 2.7, 2.82, 2.86, 2.94, 2.95]}, "next_atom_beyond_those_A": 4.22, "Voronoi_volume_A3": 14.6, "from_the_nearest_Mo_site_A": 0.09, "Bader_charge_e": -0.47}, "emptiest_Mo_site_before_it_was_emptied": {"height_A": 1.26, "neighbours_A": {"Mo": [2.64, 2.64, 2.67, 2.67, 2.67, 2.67, 2.73, 3.07, 3.14, 3.19, 3.19, 3.38, 3.38]}, "next_atom_beyond_those_A": 4.15, "Voronoi_volume_A3": 16.3}, "nearest_atom_to_that_site_now_A": 1.52, "Zn_to_that_A": 6.27, "host_atoms_well_off_their_sites": 1, "over_the_lowest_form_eV": {"r²SCAN": 0.02}}, {"form": "C", "Zn": {"height_A": 0.11, "neighbours_A": {"Mo": [2.58, 2.59, 2.66, 2.66, 2.66, 2.66, 2.68, 2.81, 2.81, 3.04, 3.04]}, "next_atom_beyond_those_A": 4.17, "Voronoi_volume_A3": 14.7, "from_the_nearest_Mo_site_A": 0.1, "Bader_charge_e": -0.45}, "emptiest_Mo_site_before_it_was_emptied": {"height_A": 0.08, "neighbours_A": {"Mo": [2.55, 2.6, 2.64, 2.67, 2.67, 2.67, 2.67, 2.96, 2.97, 3.07, 3.07]}, "next_atom_beyond_those_A": 4.21, "Voronoi_volume_A3": 15.1}, "nearest_atom_to_that_site_now_A": 2.25, "Zn_to_that_A": 4.45, "over_the_lowest_form_eV": {"r²SCAN": 0.05}}, {"form": "D", "Zn": {"height_A": 1.56, "neighbours_A": {"Mo": [2.52, 2.57, 2.58, 2.67, 2.68, 2.69, 2.72, 2.87, 2.93, 2.96]}, "next_atom_beyond_those_A": 3.67, "Voronoi_volume_A3": 15.4, "from_the_nearest_Mo_site_A": 0.22, "Bader_charge_e": -0.44}, "emptiest_Mo_site_before_it_was_emptied": {"height_A": 1.47, "neighbours_A": {"Mo": [2.63, 2.64, 2.67, 2.67, 2.68, 2.68, 2.73, 2.85, 3.07, 3.17, 3.17, 3.29, 3.29]}, "next_atom_beyond_those_A": 4.32, "Voronoi_volume_A3": 15.7}, "nearest_atom_to_that_site_now_A": 1.68, "Zn_to_that_A": 5.08, "host_atoms_well_off_their_sites": 1, "over_the_lowest_form_eV": {"r²SCAN": 0.28}}, {"form": "E", "Zn": {"height_A": 1.46, "neighbours_A": {"Mo": [2.58, 2.6, 2.61, 2.66, 2.71, 2.8, 2.82, 2.86, 3.0, 3.13, 3.36]}, "next_atom_beyond_those_A": 3.71, "Voronoi_volume_A3": 16.4, "from_the_nearest_Mo_site_A": 0.16, "Bader_charge_e": -0.39}, "emptiest_Mo_site_before_it_was_emptied": {"height_A": 0.08, "neighbours_A": {"Mo": [2.55, 2.6, 2.64, 2.67, 2.67, 2.67, 2.67, 2.96, 2.97, 3.07, 3.07]}, "next_atom_beyond_those_A": 4.21, "Voronoi_volume_A3": 15.1}, "nearest_atom_to_that_site_now_A": 2.24, "Zn_to_that_A": 2.55, "over_the_lowest_form_eV": {"r²SCAN": 0.29}}, {"form": "F", "Zn": {"height_A": 0.18, "neighbours_A": {"Mo": [2.57, 2.57, 2.58, 2.64, 2.66, 2.73, 2.73, 2.88, 2.97, 3.07]}, "next_atom_beyond_those_A": 3.95, "Voronoi_volume_A3": 16.0, "from_the_nearest_Mo_site_A": 0.16, "Bader_charge_e": -0.47}, "emptiest_Mo_site_before_it_was_emptied": {"height_A": 1.47, "neighbours_A": {"Mo": [2.63, 2.64, 2.67, 2.67, 2.68, 2.68, 2.73, 2.85, 3.07, 3.17, 3.17, 3.29, 3.29]}, "next_atom_beyond_those_A": 4.32, "Voronoi_volume_A3": 15.7}, "nearest_atom_to_that_site_now_A": 2.39, "Zn_to_that_A": 2.56, "over_the_lowest_form_eV": {"r²SCAN": 0.36}}, {"form": "G", "Zn": {"height_A": 1.35, "neighbours_A": {"Mo": [2.78, 2.78, 2.83, 2.89, 2.9, 2.9, 2.92, 2.94, 2.94]}, "next_atom_beyond_those_A": 3.46, "Voronoi_volume_A3": 19.7, "from_the_nearest_Mo_site_A": 1.35, "Bader_charge_e": -0.11}, "emptiest_Mo_site_before_it_was_emptied": {"height_A": 2.09, "neighbours_A": {"Mo": [2.6, 2.64, 2.72, 2.73, 2.73, 2.8, 2.89, 2.89, 3.12, 3.12, 3.16, 3.17, 3.17]}, "next_atom_beyond_those_A": 4.03, "Voronoi_volume_A3": 16.2}, "nearest_atom_to_that_site_now_A": 1.42, "Zn_to_that_A": 1.42, "over_the_lowest_form_eV": {"r²SCAN": 0.39}}, {"form": "H", "Zn": {"height_A": 1.55, "neighbours_A": {"Mo": [2.54, 2.6, 2.6, 2.67, 2.67, 2.7, 2.75, 2.84, 2.93, 2.98, 2.98]}, "next_atom_beyond_those_A": 3.73, "Voronoi_volume_A3": 15.0, "from_the_nearest_Mo_site_A": 0.2, "Bader_charge_e": -0.37}, "emptiest_Mo_site_before_it_was_emptied": {"height_A": 0.08, "neighbours_A": {"Mo": [2.55, 2.6, 2.64, 2.67, 2.67, 2.67, 2.67, 2.96, 2.97, 3.07, 3.07]}, "next_atom_beyond_those_A": 4.21, "Voronoi_volume_A3": 15.1}, "nearest_atom_to_that_site_now_A": 2.23, "Zn_to_that_A": 4.64, "over_the_lowest_form_eV": {"r²SCAN": 0.49}}, {"form": "I", "Zn": {"height_A": 2.05, "neighbours_A": {"Mo": [2.64, 2.71, 2.71, 2.81, 2.81, 2.83, 3.03, 3.03, 3.09, 3.1, 3.11, 3.11, 3.16]}, "next_atom_beyond_those_A": 3.95, "Voronoi_volume_A3": 17.1, "from_the_nearest_Mo_site_A": 0.04, "Bader_charge_e": -0.18}, "emptiest_Mo_site_before_it_was_emptied": {"height_A": 1.47, "neighbours_A": {"Mo": [2.63, 2.64, 2.67, 2.67, 2.68, 2.68, 2.73, 2.85, 3.07, 3.17, 3.17, 3.29, 3.29]}, "next_atom_beyond_those_A": 4.32, "Voronoi_volume_A3": 15.7}, "nearest_atom_to_that_site_now_A": 1.74, "Zn_to_that_A": 5.16, "host_atoms_well_off_their_sites": 1, "over_the_lowest_form_eV": {"r²SCAN": 0.63}}, {"form": "J", "Zn": {"height_A": 2.1, "neighbours_A": {"Mo": [2.6, 2.67, 2.71, 2.76, 2.77, 2.86, 3.0, 3.01, 3.04, 3.13, 3.17, 3.2, 3.23]}, "next_atom_beyond_those_A": 4.0, "Voronoi_volume_A3": 17.0, "from_the_nearest_Mo_site_A": 0.06, "Bader_charge_e": -0.19}, "emptiest_Mo_site_before_it_was_emptied": {"height_A": 0.08, "neighbours_A": {"Mo": [2.55, 2.6, 2.64, 2.67, 2.67, 2.67, 2.67, 2.96, 2.97, 3.07, 3.07]}, "next_atom_beyond_those_A": 4.21, "Voronoi_volume_A3": 15.1}, "nearest_atom_to_that_site_now_A": 2.17, "Zn_to_that_A": 4.25, "over_the_lowest_form_eV": {"r²SCAN": 0.71}}], "lowest_form_over_the_lowest_state_of_Zn_here_eV": {"r²SCAN": 1.55, "PBEsol": 1.51, "RPBE": 1.44}, "main_hops": [{"hop": 1, "between_forms": ["F", "E"], "atoms_that_move_A": [["Zn", 2.44]], "Zn_at_the_top": {"height_A": 0.77, "neighbours_A": {"Mo": [2.45, 2.5, 2.57, 2.75, 2.75]}, "next_atom_beyond_those_A": 3.05, "Voronoi_volume_A3": 17.5, "Bader_charge_e": -0.31}, "top_over_its_two_ends_eV": {"r²SCAN": [0.6, 0.66]}, "top_over_the_lowest_form_eV": {"r²SCAN": 0.96}}, {"hop": 2, "between_forms": ["A", "one that isn't listed"], "atoms_that_move_A": [["Mo", 2.3], ["Mo", 1.12]], "Mo_at_the_top": {"height_A": 0.85, "neighbours_A": {"Mo": [2.39, 2.46, 2.64, 2.76, 2.77, 2.97]}, "next_atom_beyond_those_A": 3.13, "Voronoi_volume_A3": 17.7, "Bader_charge_e": -0.09}, "top_over_the_lowest_form_eV": {"r²SCAN": 1.13}}, {"hop": 3, "between_forms": ["D", "H"], "atoms_that_move_A": [["Mo", 2.26], ["Mo", 1.17]], "Mo_at_the_top": {"height_A": 0.89, "neighbours_A": {"Mo": [2.44, 2.44, 2.59, 2.78, 2.8, 3.03, 3.03]}, "next_atom_beyond_those_A": 3.18, "Voronoi_volume_A3": 17.5, "Bader_charge_e": -0.11}, "top_over_its_two_ends_eV": {"r²SCAN": [0.92, 0.72]}, "top_over_the_lowest_form_eV": {"r²SCAN": 1.2}}, {"hop": 4, "between_forms": ["G", "J"], "atoms_that_move_A": [["Mo", 2.28], ["Zn", 1.37]], "Zn_at_the_top": {"height_A": 1.92, "neighbours_A": {"Mo": [2.63, 2.68, 2.87, 2.91, 2.91, 2.93, 2.96, 2.97, 3.12, 3.16, 3.28, 3.34, 3.39]}, "next_atom_beyond_those_A": 3.79, "Voronoi_volume_A3": 18.4, "Bader_charge_e": -0.11}, "top_over_its_two_ends_eV": {"r²SCAN": [1.14, 0.82]}, "top_over_the_lowest_form_eV": {"r²SCAN": 1.53}}, {"hop": 5, "between_forms": ["J", "I"], "atoms_that_move_A": [["Mo", 2.31], ["Mo", 1.17]], "Mo_at_the_top": {"height_A": 0.82, "neighbours_A": {"Mo": [2.39, 2.47, 2.63, 2.68, 2.86, 2.99]}, "next_atom_beyond_those_A": 3.16, "Voronoi_volume_A3": 17.7, "Bader_charge_e": -0.12}, "top_over_its_two_ends_eV": {"r²SCAN": [0.96, 1.04]}, "top_over_the_lowest_form_eV": {"r²SCAN": 1.67}}], "lowest_route_along_[1-10]": {"hops_in_a_repeat": 12, "repeat_A": {"[1-10]": 4.46, "[22-1]": 0.0}, "highest_hop": 3, "migration_barrier_eV": {"r²SCAN": 1.2, "PBEsol": 1.11, "RPBE": 1.09}}, "lowest_route_along_[22-1]": {"hops_in_a_repeat": 19, "repeat_A": {"[1-10]": 2.23, "[22-1]": 4.73}, "highest_hop": 5, "migration_barrier_eV": {"r²SCAN": 1.67, "PBEsol": 1.58, "RPBE": 1.43}}}, {"defect": "Zn as an interstitial, or on a site beside an interstitial Mo atom", "searched": {"PET-MAD": {"starts": 187, "forms": 91, "paths": 1446}, "r²SCAN": {"forms": 20, "paths": 9, "further_tops_looked_at": 87}}, "forms": [{"form": "A", "Zn": {"height_A": 0.09, "neighbours_A": {"Mo": [2.48, 2.48, 2.49, 2.49, 2.49, 2.52, 2.72, 2.98]}, "next_atom_beyond_those_A": 3.4, "Voronoi_volume_A3": 14.6, "from_the_nearest_Mo_site_A": 1.63, "Bader_charge_e": -0.46}, "host_atoms_well_off_their_sites": 1, "over_the_lowest_form_eV": {"r²SCAN": 0.0}}, {"form": "B", "Zn": {"height_A": 0.09, "neighbours_A": {"Mo": [2.48, 2.48, 2.48, 2.49, 2.49, 2.52, 2.72, 2.99]}, "next_atom_beyond_those_A": 3.39, "Voronoi_volume_A3": 14.6, "from_the_nearest_Mo_site_A": 1.62, "Bader_charge_e": -0.46}, "host_atoms_well_off_their_sites": 1, "over_the_lowest_form_eV": {"r²SCAN": 0.02}}, {"form": "C", "Zn": {"height_A": 1.38, "neighbours_A": {"Mo": [2.31, 2.43, 2.53, 2.54, 2.56, 2.64, 2.9]}, "next_atom_beyond_those_A": 3.04, "Voronoi_volume_A3": 14.6, "from_the_nearest_Mo_site_A": 1.07, "Bader_charge_e": -0.4}, "Mo_atom_farthest_off_a_site": {"height_A": 0.93, "neighbours_A": {"Zn": [2.31], "Mo": [2.47, 2.57, 2.57, 2.71, 2.73, 2.85]}, "next_atom_beyond_those_A": 3.09, "Voronoi_volume_A3": 15.4, "from_the_nearest_Mo_site_A": 1.24}, "Zn_to_that_A": 2.31, "host_atoms_well_off_their_sites": 1, "over_the_lowest_form_eV": {"r²SCAN": 0.61}}, {"form": "D", "Zn": {"height_A": 1.68, "neighbours_A": {"Mo": [2.48, 2.49, 2.69, 2.69, 2.71, 2.74, 2.74, 2.9, 2.91, 2.91, 2.92, 2.97]}, "next_atom_beyond_those_A": 3.96, "Voronoi_volume_A3": 14.5, "from_the_nearest_Mo_site_A": 0.41, "Bader_charge_e": -0.33}, "Mo_atom_farthest_off_a_site": {"height_A": 0.17, "neighbours_A": {"Mo": [2.46, 2.58, 2.62, 2.63, 2.64, 2.82, 2.93, 2.93], "Zn": [2.49]}, "next_atom_beyond_those_A": 3.33, "Voronoi_volume_A3": 15.1, "from_the_nearest_Mo_site_A": 1.63}, "Zn_to_that_A": 2.49, "host_atoms_well_off_their_sites": 2, "over_the_lowest_form_eV": {"r²SCAN": 1.11}}, {"form": "E", "Zn": {"height_A": 1.25, "neighbours_A": {"Mo": [2.46, 2.62, 2.62, 2.72, 2.72, 2.74, 2.74, 3.04, 3.04, 3.11, 3.27]}, "next_atom_beyond_those_A": 3.69, "Voronoi_volume_A3": 15.9, "from_the_nearest_Mo_site_A": 0.63, "Bader_charge_e": -0.36}, "Mo_atom_farthest_off_a_site": {"height_A": 0.9, "neighbours_A": {"Mo": [2.34, 2.48, 2.61, 2.61, 2.62, 2.72, 2.89]}, "next_atom_beyond_those_A": 3.07, "Voronoi_volume_A3": 15.5, "from_the_nearest_Mo_site_A": 1.21}, "Zn_to_that_A": 3.94, "host_atoms_well_off_their_sites": 2, "over_the_lowest_form_eV": {"r²SCAN": 1.24}}], "lowest_form_over_the_lowest_state_of_Zn_here_eV": {"r²SCAN": 1.11, "PBEsol": 1.05, "RPBE": 0.98}, "main_hops": [{"hop": 1, "between_forms": ["C", "A"], "atoms_that_move_A": [["Zn", 2.07], ["Mo", 1.35]], "Zn_at_the_top": {"height_A": 1.03, "neighbours_A": {"Mo": [2.32, 2.38, 2.55, 2.66, 2.72, 2.81, 2.82, 2.89]}, "next_atom_beyond_those_A": 3.07, "Voronoi_volume_A3": 15.2, "Bader_charge_e": -0.32}, "top_over_its_two_ends_eV": {"r²SCAN": [0.31, 0.91]}, "top_over_the_lowest_form_eV": {"r²SCAN": 0.91}}, {"hop": 2, "between_forms": ["E", "D"], "atoms_that_move_A": [["Mo", 1.75], ["Mo", 1.65], ["Mo", 1.09], ["Zn", 1.03]], "Zn_at_the_top": {"height_A": 1.57, "neighbours_A": {"Mo": [2.67, 2.7, 2.7, 2.7, 2.72, 2.72, 2.72, 2.73, 2.96, 3.1, 3.11, 3.19, 3.35, 3.35]}, "next_atom_beyond_those_A": 4.31, "Voronoi_volume_A3": 15.5, "Bader_charge_e": -0.25}, "top_over_its_two_ends_eV": {"r²SCAN": [0.69, 0.82]}, "top_over_the_lowest_form_eV": {"r²SCAN": 1.92}}], "lowest_route_along_[1-10]": {"hops_in_a_repeat": 3, "repeat_A": {"[1-10]": 4.46, "[22-1]": 0.0}, "highest_hop": 1, "migration_barrier_eV": {"r²SCAN": 0.91, "PBEsol": 0.93, "RPBE": 0.88}}, "lowest_route_along_[22-1]": {"hops_in_a_repeat": 5, "repeat_A": {"[1-10]": 2.23, "[22-1]": 4.73}, "highest_hop": 2, "migration_barrier_eV": {"r²SCAN": 1.92, "PBEsol": 1.89, "RPBE": 1.79}}}], "result": {"in the perfect crystal": {"carried_in_r²SCAN_by": "Zn in place of Mo, with one Mo vacancy", "activation_energy_eV": {"r²SCAN": 4.35, "PBEsol": 4.18, "RPBE": 3.92}}, "along [1-10]": {"carried_in_r²SCAN_by": "Zn as an interstitial, or on a site beside an interstitial Mo atom", "activation_energy_eV": {"r²SCAN": 2.02, "PBEsol": 1.99, "RPBE": 1.86}}, "along [22-1]": {"carried_in_r²SCAN_by": "Zn as an interstitial, or on a site beside an interstitial Mo atom", "activation_energy_eV": {"r²SCAN": 3.03, "PBEsol": 2.94, "RPBE": 2.77}}, "segregation_energy_eV_negative_if_bound": {"r²SCAN": -0.73, "PBEsol": -0.66, "RPBE": -0.56}, "easiest_top_over_the_lowest_state_in_the_perfect_crystal_eV": {"r²SCAN": 1.29, "PBEsol": 1.32, "RPBE": 1.3}, "easiest_direction_less_the_perfect_crystal_eV": {"r²SCAN": -2.33, "PBEsol": -2.19, "RPBE": -2.06}, "agreement": "The methods agree on the sign. In r²SCAN, PBEsol and RPBE the activation energy is lower along the boundary. They span 0.27 eV, or 12% of the largest.", "with_the_segregation_energy_counted": {"about": "That difference plus the segregation energy is the change in the activation energy of the flux of Zn, while it's dilute and in equilibrium with the perfect crystal. A strongly bound one soon fills its sites, and then gains less.", "easiest_direction_less_the_perfect_crystal_eV": {"r²SCAN": -3.06, "PBEsol": -2.85, "RPBE": -2.61}, "agreement": "The methods agree on the sign. In r²SCAN, PBEsol and RPBE that flux has a lower activation energy along the boundary. They span 0.45 eV, or 15% of the largest."}, "log10_rates": {"about": "The common logarithm of (kT/h) exp(−E/kT), per second, with that activation energy as E. The prefactor is assumed, and entropies and correlation are left out, so it may be off by a few powers of ten.", "at_100_C": {"easiest direction": {"r²SCAN": -14.4, "PBEsol": -14.0, "RPBE": -12.2, "spread": 2.2}, "perfect crystal": {"r²SCAN": -45.9, "PBEsol": -43.6, "RPBE": -40.1, "spread": 5.8}}, "at_400_C": {"easiest direction": {"r²SCAN": -2.0, "PBEsol": -1.8, "RPBE": -0.8, "spread": 1.2}, "perfect crystal": {"r²SCAN": -19.4, "PBEsol": -18.1, "RPBE": -16.2, "spread": 3.2}}}}, "structures": {"of": "Zn as an interstitial, or on a site beside an interstitial Mo atom, at the boundary, relaxed in r²SCAN", "cell_A": [[8.9117, 0.0, 0.0], [0.0, 9.4523, 0.0], [0.0, 0.0, 27.2938]], "boundary_at_z_A": 13.65, "symbols": "Mo Mo Mo Mo Mo Mo Mo Mo Mo Mo Mo Mo Mo Mo Mo Mo Mo Mo Mo Mo Mo Mo Mo Mo Mo Mo Mo Mo Mo Mo Mo Mo Mo Mo Mo Mo Mo Mo Mo Mo Mo Mo Mo Mo Mo Mo Mo Mo Mo Mo Mo Mo Mo Mo Mo Mo Mo Mo Mo Mo Mo Mo Mo Mo Mo Mo Mo Mo Mo Mo Mo Mo Mo Mo Mo Mo Mo Mo Mo Mo Mo Mo Mo Mo Mo Mo Mo Mo Mo Mo Mo Mo Mo Mo Mo Mo Mo Mo Mo Mo Mo Mo Mo Mo Mo Mo Mo Mo Mo Mo Mo Mo Mo Mo Mo Mo Mo Mo Mo Mo Mo Mo Mo Mo Mo Mo Mo Mo Mo Mo Mo Mo Mo Mo Mo Mo Mo Mo Mo Mo Mo Mo Mo Mo Zn", "lowest_form_A": [[1.11, 3.7, 0.08], [1.11, 1.07, 0.3], [-1.11, 3.19, 1.47], [3.34, 0.53, 25.36], [-1.11, 3.08, 26.03], [5.57, 3.7, 0.08], [5.57, 1.07, 0.3], [3.34, 3.19, 1.47], [7.8, 0.53, 25.36], [3.34, 3.08, 26.03], [3.34, 8.43, 0.08], [3.34, 5.8, 0.3], [1.11, 7.92, 1.47], [5.57, 5.26, 25.36], [1.11, 7.8, 26.03], [7.8, 8.43, 0.08], [7.8, 5.8, 0.3], [5.57, 7.92, 1.47], [10.03, 5.26, 25.36], [5.57, 7.8, 26.03], [3.34, 0.62, 2.08], [1.12, 2.66, 2.85], [1.12, 0.06, 3.54], [3.34, 2.12, 4.33], [1.12, 4.25, 5.03], [1.12, 1.61, 5.79], [-1.11, 3.72, 6.5], [3.34, 1.08, 7.29], [1.12, 3.19, 7.99], [1.12, 0.56, 8.76], [-1.11, 2.67, 9.44], [3.34, 0.01, 10.24], [1.12, 2.14, 10.98], [-1.16, 4.22, 11.52], [3.36, 1.58, 12.35], [1.07, 1.08, 13.73], [3.35, 1.52, 15.14], [-1.17, 4.17, 15.97], [1.11, 2.08, 16.51], [1.12, 4.67, 17.26], [-1.12, 2.58, 18.06], [1.11, 0.47, 18.71], [1.11, 3.1, 19.5], [3.33, 0.99, 20.2], [-1.12, 3.63, 21.0], [1.11, 1.52, 21.7], [1.11, 4.14, 22.45], [3.34, 2.02, 23.16], [-1.11, 4.68, 23.95], [1.12, 2.56, 24.66], [7.8, 0.62, 2.08], [5.57, 2.66, 2.85], [5.57, 0.06, 3.54], [7.8, 2.12, 4.33], [5.57, 4.25, 5.03], [5.57, 1.61, 5.79], [3.34, 3.72, 6.5], [7.8, 1.08, 7.28], [5.57, 3.19, 7.98], [5.57, 0.56, 8.74], [3.35, 2.66, 9.46], [7.8, -0.01, 10.21], [5.57, 2.12, 10.93], [3.42, 4.2, 11.61], [7.73, 1.46, 12.28], [5.56, 0.98, 13.72], [5.48, 3.59, 13.88], [7.72, 1.44, 15.2], [3.41, 4.14, 15.87], [5.56, 2.05, 16.55], [5.57, 4.68, 17.27], [3.34, 2.58, 18.04], [5.56, 0.47, 18.74], [5.57, 3.09, 19.5], [7.8, 0.99, 20.21], [3.34, 3.63, 21.0], [5.57, 1.52, 21.7], [5.57, 4.14, 22.45], [7.8, 2.02, 23.17], [3.34, 4.68, 23.95], [5.57, 2.56, 24.66], [5.57, 5.35, 2.08], [3.34, 7.38, 2.84], [3.34, 4.78, 3.54], [5.57, 6.85, 4.33], [3.34, 8.97, 5.03], [3.34, 6.34, 5.78], [1.12, 8.45, 6.5], [5.57, 5.81, 7.28], [3.34, 7.92, 8.0], [3.34, 5.29, 8.73], [1.12, 7.4, 9.47], [5.58, 4.76, 10.22], [3.35, 6.87, 10.97], [1.13, 8.9, 11.74], [5.62, 6.37, 12.36], [3.4, 5.81, 13.74], [3.32, 8.42, 13.95], [5.6, 6.29, 15.13], [1.11, 8.82, 15.72], [3.34, 6.79, 16.54], [3.33, 9.38, 17.24], [1.11, 7.32, 18.03], [3.34, 5.21, 18.77], [3.33, 7.83, 19.49], [5.56, 5.72, 20.21], [1.11, 8.36, 20.99], [3.34, 6.25, 21.71], [3.34, 8.87, 22.45], [5.57, 6.75, 23.17], [1.11, 9.41, 23.95], [3.34, 7.28, 24.66], [10.03, 5.35, 2.08], [7.8, 7.38, 2.84], [7.8, 4.78, 3.54], [10.03, 6.85, 4.33], [7.8, 8.97, 5.03], [7.8, 6.34, 5.78], [5.57, 8.45, 6.5], [10.03, 5.8, 7.29], [7.8, 7.92, 7.99], [7.8, 5.3, 8.71], [5.57, 7.4, 9.46], [10.04, 4.75, 10.24], [7.81, 6.89, 10.96], [5.56, 8.88, 11.66], [10.04, 6.36, 12.37], [7.8, 5.76, 13.74], [7.8, 8.35, 14.01], [10.03, 6.26, 15.14], [5.55, 8.81, 15.79], [7.8, 6.8, 16.55], [7.79, 9.37, 17.25], [5.56, 7.32, 18.03], [7.8, 5.21, 18.79], [7.8, 7.83, 19.5], [10.03, 5.72, 20.21], [5.57, 8.36, 21.0], [7.8, 6.25, 21.72], [7.8, 8.87, 22.45], [10.02, 6.75, 23.16], [5.57, 9.41, 23.95], [7.8, 7.28, 24.66], [2.0, 3.67, 13.73], [-0.46, 3.33, 13.74]], "top_of_the_easiest_route_A": [[1.11, 3.7, 0.08], [1.11, 1.07, 0.3], [-1.11, 3.19, 1.47], [3.34, 0.53, 25.36], [-1.11, 3.08, 26.03], [5.57, 3.7, 0.08], [5.57, 1.07, 0.3], [3.34, 3.19, 1.47], [7.8, 0.53, 25.36], [3.34, 3.08, 26.03], [3.34, 8.43, 0.08], [3.34, 5.8, 0.3], [1.11, 7.92, 1.47], [5.57, 5.26, 25.36], [1.11, 7.8, 26.03], [7.8, 8.43, 0.08], [7.8, 5.8, 0.3], [5.57, 7.92, 1.47], [10.03, 5.26, 25.36], [5.57, 7.8, 26.03], [3.36, 0.63, 2.08], [1.14, 2.66, 2.85], [1.15, 0.06, 3.54], [3.39, 2.13, 4.33], [1.17, 4.26, 5.02], [1.18, 1.63, 5.79], [-1.03, 3.74, 6.5], [3.42, 1.09, 7.28], [1.21, 3.21, 7.98], [1.21, 0.57, 8.74], [-0.99, 2.7, 9.46], [3.45, 0.02, 10.22], [1.25, 2.12, 10.91], [-0.98, 4.2, 11.65], [3.45, 1.54, 12.33], [1.07, 1.03, 13.75], [1.94, 3.75, 12.93], [3.26, 1.55, 15.1], [-1.45, 4.15, 15.98], [1.01, 1.98, 16.64], [1.0, 4.64, 17.28], [-1.24, 2.56, 18.08], [1.03, 0.44, 18.74], [1.03, 3.08, 19.52], [3.27, 0.97, 20.21], [-1.18, 3.62, 21.01], [1.06, 1.5, 21.7], [1.07, 4.13, 22.46], [3.3, 2.01, 23.17], [-1.14, 4.68, 23.95], [1.1, 2.55, 24.66], [7.82, 0.63, 2.08], [5.6, 2.66, 2.85], [5.61, 0.06, 3.54], [7.85, 2.13, 4.33], [5.63, 4.26, 5.02], [5.64, 1.63, 5.78], [3.42, 3.74, 6.49], [7.88, 1.09, 7.29], [5.67, 3.2, 7.97], [5.68, 0.58, 8.74], [3.47, 2.67, 9.41], [7.9, 0.04, 10.27], [5.7, 2.15, 10.96], [3.7, 4.25, 11.51], [7.87, 1.66, 12.39], [5.59, 1.01, 13.72], [5.42, 3.62, 13.97], [7.68, 1.49, 15.18], [3.23, 4.12, 15.79], [5.42, 2.02, 16.55], [5.4, 4.66, 17.28], [3.24, 2.57, 18.04], [5.48, 0.44, 18.73], [5.48, 3.08, 19.51], [7.72, 0.97, 20.21], [3.28, 3.62, 21.0], [5.51, 1.5, 21.7], [5.52, 4.13, 22.46], [7.76, 2.01, 23.17], [3.32, 4.68, 23.95], [5.56, 2.55, 24.66], [5.59, 5.35, 2.07], [3.37, 7.39, 2.85], [3.38, 4.79, 3.54], [5.62, 6.86, 4.32], [3.4, 8.98, 5.03], [3.41, 6.36, 5.78], [1.19, 8.46, 6.5], [5.66, 5.83, 7.27], [3.43, 7.93, 8.0], [3.45, 5.32, 8.72], [1.21, 7.42, 9.47], [5.76, 4.8, 10.18], [3.46, 6.93, 10.97], [1.19, 8.95, 11.71], [5.71, 6.37, 12.36], [3.4, 5.82, 13.73], [3.26, 8.42, 14.05], [5.51, 6.29, 15.11], [1.02, 8.81, 15.74], [3.24, 6.78, 16.53], [3.25, 9.36, 17.24], [1.02, 7.3, 18.03], [3.24, 5.18, 18.75], [3.26, 7.81, 19.49], [5.49, 5.7, 20.21], [1.05, 8.34, 21.0], [3.29, 6.23, 21.71], [3.3, 8.86, 22.45], [5.53, 6.74, 23.17], [1.09, 9.4, 23.95], [3.33, 7.28, 24.66], [10.05, 5.35, 2.07], [7.82, 7.39, 2.85], [7.84, 4.79, 3.54], [10.08, 6.86, 4.33], [7.86, 8.98, 5.03], [7.87, 6.35, 5.79], [5.64, 8.46, 6.5], [10.12, 5.83, 7.28], [7.89, 7.93, 8.0], [7.91, 5.31, 8.74], [5.68, 7.44, 9.46], [10.15, 4.79, 10.22], [7.92, 6.91, 10.98], [5.68, 8.92, 11.68], [10.12, 6.42, 12.38], [7.81, 5.69, 13.75], [7.8, 8.31, 13.9], [9.96, 6.21, 15.14], [5.47, 8.83, 15.76], [7.7, 6.78, 16.55], [7.69, 9.36, 17.24], [5.47, 7.3, 18.03], [7.71, 5.2, 18.79], [7.72, 7.8, 19.5], [9.95, 5.7, 20.21], [5.5, 8.34, 20.99], [7.74, 6.24, 21.72], [7.75, 8.86, 22.45], [9.99, 6.74, 23.16], [5.55, 9.4, 23.95], [7.78, 7.28, 24.67], [0.44, 3.51, 14.68]]}, "run_times": ["search for forms and paths on the learned potential PET-MAD, 41 runs (127 to 145 atoms): 2 to 3,545 s each on 8 vCPUs (AMD EPYC, AMD EPYC 9755, Intel Xeon).", "search for forms and paths on the learned potential PET-MAD, 3 runs (143 to 145 atoms): 53 to 5,665 s each on 16 vCPUs (AMD EPYC, AMD EPYC 9755).", "force constants on the learned potential PET-MAD, from which DFT's optimiser starts, 30 runs (143 to 145 atoms): 27 to 229 s each on 8 vCPUs (AMD EPYC, AMD EPYC 9755, Intel Xeon).", "r²SCAN relaxations of forms, paths and saddles in the DFT code, 41 runs (143 to 145 atoms): 13 to 212 s each on one H100.", "r²SCAN single point, with a search for lower electronic states, in the DFT code, 29 runs (127 to 145 atoms): 32 to 59 s each on one H100.", "PBEsol stresses of the perfect crystal, for its lattice, in the DFT code (1 atoms): 5 s on 16 vCPUs (AMD EPYC).", "PBEsol single point, with a search for lower electronic states, in the DFT code, 13 runs (127 to 145 atoms): 20 to 29 s each on one H100.", "RPBE stresses of the perfect crystal, for its lattice, in the DFT code (1 atoms): 4 s on 16 vCPUs (AMD EPYC).", "RPBE single point, with a search for lower electronic states, in the DFT code, 13 runs (127 to 145 atoms): 17 to 29 s each on one H100.", "r²SCAN single point, with a search for lower electronic states, in the DFT code (144 atoms): 53 s on one H200.", "PBEsol single point, with a search for lower electronic states, in the DFT code (144 atoms): 33 s on one H200.", "RPBE single point, with a search for lower electronic states, in the DFT code (144 atoms): 27 s on one H200.", "r²SCAN relaxations of forms, paths and saddles in the DFT code, 7 runs (127 to 128 atoms): 425 to 1,130 s each on 8 vCPUs (AMD EPYC 9755).", "r²SCAN single point, with a search for lower electronic states, in the DFT code (128 atoms): 265 s on 16 vCPUs (AMD EPYC).", "PBEsol single point, with a search for lower electronic states, in the DFT code (128 atoms): 143 s on 16 vCPUs (AMD EPYC).", "RPBE single point, with a search for lower electronic states, in the DFT code (128 atoms): 108 s on 16 vCPUs (AMD EPYC)."]}